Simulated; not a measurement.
{"reaction": "Cu(hfac)(vtms) + SiH4 → Cu(SiH3)(vtms) + Hhfac", "what": "Silylation in the gas: the SiH3 of SiH4 takes the place of hfac on Cu, and that leaves with its H.", "abbreviations": {"vtms": "vinyltrimethylsilane, SiC5H12", "Hhfac": "hexafluoroacetylacetone (enol), C5H2O2F6", "hfac": "hexafluoroacetylacetonate, C5HO2F6"}, "about": "One reaction of two uncharged molecules in the gas. The first is a precursor for atomic layer or chemical vapour deposition, a fragment of one or the product of its earlier exchanges, and the other a co-reactant, etchant, by-product or radical that it may meet. Such reactions run where doses overlap, and are only analogues of those on a surface. The reaction was listed by rule, so the same pair may react faster in another way, and its molecules may never have been made. Each is taken as a monomer, though some, such as BH3 and many of Al's, dimerise. Formulas show which atoms are joined, and no multiple bonds.", "method": {"program": "PySCF 2.15.1, in Gaussian basis sets with density fitting. Elements beyond Kr have scalar-relativistic core potentials, and lighter ones no relativity.", "search": "The learned potential OrbMol-v2 searched each molecule's shapes, conformers and spins. It sought the path from random guesses with the bonds half made, and by drawing the free molecules together, and followed each saddle down on both sides. Isomers of one complex are taken to interconvert freely.", "structures": "The lowest few forms of each molecule and the lowest path's saddles were relaxed in ωB97X-D3(BJ), in def2-TZVP with def2-SVP on C and H. So were that path's intermediates, and the reactants' complex and the deepest one where the potential binds them by over 34 kJ/mol, in one whole spin. That functional also gave the harmonic vibrations (by finite differences), the dipoles, the Mayer bond orders and the Hirshfeld charges, whose free atoms are spherical, spin-restricted Hartree–Fock ones.", "energies": "Single points on those structures in def2-TZVPD, with no counterpoise correction. ωB97M-V is the main method, and each molecule has the spin that is lowest in it. Open shells are unrestricted, and so is a singlet saddle, pair's complex or molecule with a partly filled d shell, where ωB97X-D3(BJ) finds that lower. Those states were tested for stability only in that functional, from which the others start. The d⁰ molecules of Cr, Ru and Os were tested too, unless a doubt says otherwise, but are taken as open shells only where all four functionals prefer that by 8 kJ/mol or more, since exact exchange favours it. Other singlet molecules are restricted and untested. r²SCAN has no exact exchange, and usually puts barriers too low. Spin–orbit coupling is left out, but for the levels of free O, OH and halogen atoms, which are from separate first-order PBE0 runs in our DFT code.", "thermal_terms": "Ideal gases at 1 bar, of rigid rotors with unscaled harmonic vibrations, each in one conformer. The entropy of modes under about 100 cm⁻¹ is damped by Grimme's formula. All the methods share these terms.", "rates": "Transition-state theory from the free reactants over each saddle, with Eckart's tunnelling. That is in series with their meeting, as hard spheres 5 Å across, and with the products' parting, by detailed balance with such a meeting (or for a single product, with its falling apart at kT/h). They're forward rates, in the limit of high pressure, with any complex in a steady state. An error of 10 kJ/mol changes one eightfold at 300 °C. The shared entropies' error can be tenfold too, and isn't in the spread."}, "known_errors": ["Against measurements on small molecules, ωB97M-V missed three of our five marks. Its reaction enthalpies are off by 7 kJ/mol on average (8%) in 27 cases with no transition metal, which passed, and by 20 (24%) in 14 with one, which missed. Its 16 rates of abstraction are off threefold on average, which passed. Its 12 other rates are off twentyfold, and their changes between like cases by 106%, which missed. The worst are its only two of transition metals: Ti(NMe2)4 with NH3 is ten million times too slow, for no known reason, and Fe(CO)4 with H2, which changes spin, 20,000 times too fast. Its 20 activation energies are off by 7 kJ/mol (42%), which missed. In that order CCSD(T), which lacks that Ti case, is off by 6%, 16%, elevenfold, eightfold and 21%. Four more cases have no calculated rate. Nearly all the rates are of silanes and germanes, and none is of Mo, W, Ru, Rh or Ir, nor of an exchange between centres, a silylation, an addition to an oxo or a transfer of O.", "In 47 random cases with a rate, most of them small, a separate search from other random starts gave one over ten times higher in 1 (2%), by 300,000 times, and over ten times lower in 2.", "DFT refines only the potential's lowest saddle for a stage, unless that fails. "], "molecules": {"Cu(hfac)(vtms)": {"spin": "singlet", "reacting_bonds": ["Cu–O 1.97 Å, order 0.43; summed over that group's 2 donor atoms, 0.84"], "charges_e": ["Cu +0.46"], "dipole_D": 4.08, "symmetry_number": 1}, "SiH4": {"spin": "singlet", "reacting_bonds": ["H–Si 1.48 Å, order 0.96"], "dipole_D": 0.0, "symmetry_number": 12}, "Cu(SiH3)(vtms)": {"spin": "singlet", "reacting_bonds": ["Cu–Si 2.29 Å, order 0.98"], "charges_e": ["Cu +0.26"], "dipole_D": 6.25, "symmetry_number": 1}, "Hhfac": {"spin": "singlet", "reacting_bonds": ["H–O 0.99 Å, order 0.88"], "dipole_D": 0.63, "symmetry_number": 1}}, "reaction_enthalpy_at_298_K_kJ_mol": {"ωB97M-V": 142.8, "PW6B95-D3(BJ)": 140.6, "PBE0-D3(BJ)": 134.5, "r²SCAN-D4": 159.0, "range": "24.5 kJ/mol, 17% of their mean size", "signs": "agree"}, "of_which_zero_point_kJ_mol": 7.3, "reaction_entropy_at_298_K_J_mol_K": 67.6, "ωB97M-V_reaction_free_energy_at_1_bar_kJ_mol": {"100 °C": 117.4, "200 °C": 110.4, "300 °C": 103.4, "400 °C": 96.4}, "paths": [{"whole_spin": "singlet", "tries": 160, "path": "The lowest found. A lower one may exist.", "stages": [{"saddle_between": "the reactants' complex and the products' complex, by descents on the potential, whose saddle is like this one", "imaginary_mode_cm-1": "1217i", "enthalpy_over_the_free_reactants_at_298_K_kJ_mol": {"ωB97M-V": 137.5, "PW6B95-D3(BJ)": 134.3, "PBE0-D3(BJ)": 116.0, "r²SCAN-D4": 117.2, "range": "21.5 kJ/mol, 17% of their mean size", "signs": "agree"}, "of_which_zero_point_kJ_mol": -4.1, "entropy_at_298_K_J_mol_K": -134.4, "parting": ["Cu–O 2.01 Å, order 0.34; summed over that group's 2 donor atoms, 0.38", "H–Si 1.95 Å, order 0.29"], "forming": ["Cu–Si 2.36 Å, order 0.71", "H–O 1.21 Å, order 0.43"], "other_bonds_between_the_two": ["Cu–H 1.82 Å, order 0.18"], "charge_on_the_first_reactants_atoms_e": 0.16, "structure_Å": "Cu 0.00 0.00 0.00; C -1.95 0.64 -0.40; H -1.83 1.70 -0.65; H -2.53 0.44 0.51; C -1.60 -0.35 -1.28; H -1.91 -1.38 -1.03; Si -0.90 0.01 -2.99; C -0.35 1.79 -3.04; H -1.19 2.49 -2.88; H 0.42 2.00 -2.29; H 0.08 2.02 -4.03; C -2.27 -0.31 -4.23; H -3.14 0.33 -4.03; H -2.60 -1.36 -4.19; H -1.92 -0.11 -5.25; C 0.55 -1.11 -3.35; H 1.46 -0.78 -2.82; H 0.35 -2.15 -3.08; H 0.79 -1.08 -4.43; O 2.47 1.12 -0.56; C 3.38 0.26 -0.81; C 3.41 -1.11 -0.66; H 4.35 -1.61 -0.87; C 2.30 -1.96 -0.38; O 1.11 -1.67 -0.21; C 2.59 -3.48 -0.40; F 2.48 -3.94 -1.66; F 3.83 -3.77 0.03; F 1.73 -4.15 0.37; C 4.62 0.95 -1.43; F 5.64 0.10 -1.66; F 5.07 1.92 -0.62; F 4.29 1.51 -2.60; Si 0.61 1.33 1.85; H 0.15 2.75 1.77; H 1.91 1.35 2.59; H 1.58 0.88 0.22; H -0.35 0.63 2.76"}], "lowest_complexes_found": [{"what": "the products' complex", "enthalpy_over_the_free_reactants_at_298_K_kJ_mol": {"ωB97M-V": 109.9, "PW6B95-D3(BJ)": 106.2, "PBE0-D3(BJ)": 105.5, "r²SCAN-D4": 126.5, "range": "21.0 kJ/mol, 19% of their mean size", "signs": "agree"}, "entropy_at_298_K_J_mol_K": -127.9, "parting": ["Cu–O 3.08 Å, order 0.00", "H–Si 4.08 Å, order 0.00"], "forming": ["Cu–Si 2.29 Å, order 0.97", "H–O 1.00 Å, order 0.87"], "charge_on_the_first_reactants_atoms_e": 0.22}]}], "rates": {"°C": [100, 200, 300, 400], "log10_rate_constant_cm3_per_molecule_and_s": {"ωB97M-V": [-32.8, -28.6, -25.8, -23.8], "PW6B95-D3(BJ)": [-32.3, -28.2, -25.5, -23.6], "PBE0-D3(BJ)": [-29.8, -26.2, -23.8, -22.2], "r²SCAN-D4": [-29.9, -26.3, -23.9, -22.3], "range": [3.0, 2.4, 2.0, 1.6]}, "ωB97M-V_log10_chance_per_collision": [-23.4, -19.2, -16.5, -14.6], "ωB97M-V_limited_at_300_°C_by": "a saddle", "ωB97M-V_tunnelling_factor_at_the_highest_saddle": [1.0, 1.0, 1.0, 1.0]}, "run_times": ["search over shapes, conformers and spins, with the learned potential OrbMol-v2 (33 atoms): 151 s on 16 vCPUs (AMD EPYC).", "ωB97X-D3(BJ) relaxations and vibrations, and single points in four functionals, in PySCF (33 atoms): 8,057 s on 32 vCPUs (AMD EPYC).", "search over shapes, conformers and spins, with the learned potential OrbMol-v2, 3 runs (5 to 23 atoms): 13 to 95 s each on 4 vCPUs (AMD EPYC, Intel Xeon).", "ωB97X-D3(BJ) relaxations and vibrations, and single points in four functionals, in PySCF (5 atoms): 24 s on 4 vCPUs (AMD EPYC).", "ωB97X-D3(BJ) relaxations and vibrations, and single points in four functionals, in PySCF (23 atoms): 2,218 s on 8 vCPUs (AMD EPYC).", "ωB97X-D3(BJ) relaxations and vibrations, and single points in four functionals, in PySCF (15 atoms): 933 s on 16 vCPUs (Intel Xeon).", "search for a reaction's path, with the learned potential OrbMol-v2, 2 runs (38 atoms): 1,518 to 2,729 s each on 16 vCPUs (AMD EPYC, Intel Xeon).", "ωB97X-D3(BJ) saddle search and vibrations, and single points in four functionals, in PySCF (38 atoms): 13,916 s on 32 vCPUs (AMD EPYC).", "ωB97X-D3(BJ) relaxation of a complex, its vibrations, and single points in four functionals, in PySCF (38 atoms): 12,966 s on 32 vCPUs (AMD EPYC)."]}